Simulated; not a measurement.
{"formula": "RhPtAl2", "space_group": "P4/mmm", "property": "orbital make-up of the electronic states", "method": {"name": "r²SCAN, with Löwdin's projections of the states", "program": "our DFT code", "known_error": "In our tests on 61 crystals, our DFT code and VASP agreed within 0.05 eV on a centre and 1 point on a share nine times in ten, but another choice of orbitals often changes a share by 10 to 60% of itself, and typically moves a centre by 0.1 eV, or by 0.3 for an early metal's d and 0.7 for a metal's p."}, "notes": ["Our DFT code projects the states on free atoms' orbitals, made orthogonal by Löwdin's method, and our own script averages over energy, so counts and shares are approximate.", "A shell's centre is the mean energy of the middle 80% of its filled states, over all its element's atoms, and its marks are the means around their 10% and 90% points. Its count includes its share of the bonds, so a formally empty shell has one too.", "Energies are from the Fermi level, and states are counted down to −12 eV, or −17 for Al 3p. A shell may have gaps between its marks, so its centre is a mean and needn't be a level. Weight in a distant band can pull a mark far out, and the centre too.", "Densities of states are of both spins, and are converged to about 5%, except beside narrow peaks and in dips. Those at the Fermi level are averaged over about 0.1 eV, so beside a steep edge they take in its tail.", "The rest of the states lies in shells that aren't named, such as most elements' outer s, or in no orbital, as between the atoms. Most metals' empty p shells aren't projected on, so their neighbours' counts and shares take in part of that weight.", "These states are calculated without spin–orbit coupling, which would split Pt 5d."], "structure": {"cell": {"a": 3.095, "c": 5.77}, "sites": [["Pt", "1a", 0, 0, 0], ["Rh", "1b", 0, 0, 0.5], ["Al", "2h", 0.5, 0.5, 0.2562]], "relaxed_in": "r²SCAN", "starting_structure": "a guess, made by putting other elements into a structure that a learned potential had relaxed, and scaling its cell"}, "values": {"filled_shells": {"Pt 5d": {"electrons_per_atom": 9.1, "centre_eV": -4.59, "lower_mark_eV": -6.9, "upper_mark_eV": -2.3}, "Rh 4d": {"electrons_per_atom": 8.5, "centre_eV": -3.45, "lower_mark_eV": -6.0, "upper_mark_eV": -1.7}, "Al 3p": {"electrons_per_atom": 2.1, "centre_eV": -5.12, "lower_mark_eV": -8.8, "upper_mark_eV": -1.5}}, "states_at_the_fermi_level_per_eV_per_atom": 0.39, "mean_states_per_eV_per_atom_in_ranges_from_the_fermi_level": {"−1.5 to 0 eV": 0.27, "−0.3 to 0 eV": 0.38, "0 to 0.3 eV": 0.37, "0 to 1.5 eV": 0.34}, "shares_at_the_fermi_level_percent": {"Rh 4d": 43, "Al 3p": 30, "Pt 5d": 14, "the rest": 13}, "states_at_the_fermi_level_per_eV_per_atom_of_its_element": {"Pt 5d": 0.22, "Rh 4d": 0.66, "Al 3p": 0.23}}, "ground_state": {"method": "r²SCAN", "program": "our DFT code", "energy_above_hull_meV_per_atom": 72, "magnetic_order": "none"}, "notes_on_the_results": {"notes": ["Within 1.5 eV of the Fermi level the density of states, per eV and atom and averaged over about 0.1 eV, is highest (0.49) at +0.45 eV. It stays above half of that from −0.83 to +1.38 eV. Within 1.5 eV of the Fermi level it is lowest (0.21) at −1.40 eV."]}, "run_times": {"this_property": ["Our DFT code, r²SCAN single point with density of states (4 atoms, 726 k-points, 5,292-point k-mesh for the density of states): 15 s on 4 vCPUs (AMD EPYC)."]}}